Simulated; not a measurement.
{"property": "local vibrational modes of a defect", "host": "4H-SiC", "formula": "SiC", "defect": "S on a site of C paired with Sc on a site of Si", "symbol": "S_C–Sc_Si", "charge": "+1", "space_group_of_the_host": "P6_3mc", "series": ["Local modes of S on a site of C paired with another defect, in 4H-SiC", "Local modes of S_C–Sc_Si in 4H-SiC, by charge", "Local modes of S_C–Sc_Si(+1) across hosts"], "method": "Every value is calculated by DFT, and not measured, in the plane-wave PAW program VASP 6.6.1, and is in the meta-GGA r²SCAN unless it's under another method's name. The cell has 96 sites, on the lattice of r²SCAN in our DFT code, with one mean-value k-point, a cutoff of 500 eV and the PAW files C_GW_new, S_GW, Sc_sv_GW and Si. Its charge has a uniform background, and its forces no correction for that. Each run began with a rough one in PBEsol, from neutral atoms, whose mismatch in charge can set off a BRMIX warning there. The form and spin that it starts from were the lowest at this charge in HSE06, in a search of many sites, shapes and spins in our DFT code, on an earlier build, in which this charge is stable for some Fermi levels. That leaves out states whose carrier spreads into the host's bands. Such a search misses a lower form in about 4% of cases. r²SCAN relaxed that start, and moved the light atom (S#1) by ±0.02 Å along three axes. The other force constants began as the perfect supercell's in r²SCAN, with guessed springs for new bonds. Those that a local mode needs were then calculated, by further moves along it, until at least 95% of it lay along calculated moves. That analysis is by our own code. To compare methods, the screened hybrid HSE06 and the GGAs PBEsol and RPBE were each set to relax the defect in that cell, and to move one light atom there along its stiffest axis. All keep that one lattice. Each method's own would change its values. There is no dispersion term, spin–orbit coupling, temperature or zero-point expansion of the lattice.", "lab_check": "For modes of heavier atoms, r²SCAN passed a check against 45 measured lines in semiconductors, with none in an oxide. It found no mode for one. Its harmonic values of the rest were 2.0% off on average and 9% at worst, and its changes between defects in one host were 8% off, with the right sign in 269 of the 270 that were over 3%. HSE06 was about 2% off, and PBEsol and RPBE 3 to 4% too low. Over both H and heavier atoms, 45 isotope shifts were 4.6% off. Most of the measured lines were read in abstracts, reviews and tables, and no mode in a gap of the host's bands was among them.", "known_error": "In 95 defects in oxides, nitrides and other crystals with wide gaps, a cell of about twice this size changed local modes by 0.5% on average and 2.6% at most, but for one that relaxed otherwise. A 2×2×2 k-mesh changed those of about 120 defects by 0.2% on average and 3% at most. Harder PAW files at 950 eV changed 115 defects' modes by 0.5% on average and 7% at most. Moving every atom changed three defects' by at most 0.2%. A mode near a band's edge can count as local in one cell and not in another, and one can be missed if it's weakly localised, above all in a gap, or if it lies mostly on a displaced neighbour. Under 1,000 cm⁻¹ HSE06's values, which come from its forces, are now and then rough. ", "definitions": "A local mode here lies outside the perfect crystal's phonon bands (over 1% above their top, or in a gap and 2.5% clear of them), and has at least 30% of its kinetic energy on the light atoms and their neighbours. The defect's other atoms may have modes of their own, which are given apart, and only where they were calculated and lie over 2% above the bands. The point group is that of the atoms within about 3 Å of the defect, to 0.05 Å. Modes that it makes degenerate are given as one, at their mean, since the cell's shape and its k-points can split them, and can lower the point group too. Wavenumbers are harmonic unless they're called anharmonic, and are for each element's commonest isotope. Whether a mode shows in infrared absorption or Raman scattering isn't calculated. A light atom's force constants and own wavenumbers are with every other atom held, along its three principal axes, and aren't lines of a spectrum. Its quartiles are those of the wavenumbers among which its kinetic energy along that axis is shared once all atoms move. Inside the host's bands these are rough, since they rest mostly on the perfect crystal's force constants, and are no sharp lines. A small v is a vacancy.", "structure_in_r²SCAN": {"shape": "One S lies on a 4-fold site of C, with 3 Si at 2.17 Å and 1 Sc at 2.46 Å. One Sc lies 0.66 Å from a 4-fold site of Si, with 4 C at 2.06 to 2.37 Å, 1 S at 2.46 Å and 3 Si at 2.68 Å. Those two atoms are 2.46 Å apart.", "point_group": "C3v", "atoms_Å": {"S#1": "0.000 0.000 0.000", "Si#2": "-0.001 2.017 0.789", "Si#3": "-1.750 -1.008 0.784", "Si#4": "1.749 -1.009 0.784", "Sc#5": "-0.002 -0.001 -2.460"}, "largest_force_left_eV/Å": 0.006}, "electrons_in_r²SCAN": {"net_spin_μB": 0, "least_gap_within_one_spin_at_the_k_point_eV": 2.63, "energies_of_other_net_spins_above_it_unrelaxed_eV": {"2 μB": 2.68}}, "top_of_the_host's_phonon_bands_in_r²SCAN": "956 cm⁻¹, from the force constants of a perfect cell of 160 sites. Those lack the long-range field of the longest longitudinal optical waves, which may lie higher, or in a gap. Without that field a gap among the optical bands can also close, and a mode in it then isn't listed.", "local_modes": "In r²SCAN none was found about S#1, whose motion is shared among the host's own modes, or only weakly localised.", "light_atoms_in_r²SCAN": [{"atom": "S#1", "neighbours_Å": {"Si#2": 2.165, "Si#4": 2.166, "Si#3": 2.166, "Sc#5": 2.46}, "principal_axes": [{"axis": "-0.21 -0.98 -0.03", "force_constant_eV/Å²": 19.3, "own_wavenumber_cm⁻¹": 405, "quartiles_cm⁻¹": [260, 360, 500]}, {"axis": "-0.98 0.21 -0.06", "force_constant_eV/Å²": 19.1, "own_wavenumber_cm⁻¹": 403, "quartiles_cm⁻¹": [270, 360, 520]}, {"axis": "-0.07 -0.02 1.00", "force_constant_eV/Å²": 17.9, "own_wavenumber_cm⁻¹": 390, "quartiles_cm⁻¹": [210, 390, 460]}]}], "own_wavenumber_of_S#1_along_its_stiffest_axis": {"by_method_cm⁻¹": {"r²SCAN": 405, "HSE06": 407, "PBEsol": 392, "RPBE": 398}, "methods'_range_as_%_of_their_mean": 3.8}, "bonds_by_method_Å": {"mean from S#1 to Si#2, Si#4 and Si#3": {"r²SCAN": 2.166, "HSE06": 2.166, "PBEsol": 2.173, "RPBE": 2.17}}, "host_crystal": {"primitive_cell_Å": ["3.0779 0.0000 0.0000", "-1.5390 2.6655 0.0000", "0.0000 0.0000 10.0772"], "supercell_matrices": {"96 sites": [[4, 2, 0], [-2, 2, 0], [1, 2, 1]]}}, "run_times": ["r²SCAN relaxation, force constants and local modes, in VASP, in the small cell (96 atoms): 626 s on 16 vCPUs (AMD EPYC).", "HSE06 relaxation and displacements, in VASP, in the small cell (96 atoms): 947 s on 32 vCPUs (AMD EPYC).", "PBEsol relaxation and displacements, in VASP, in the small cell (96 atoms): 292 s on 16 vCPUs (AMD EPYC).", "RPBE relaxation and displacements, in VASP, in the small cell (96 atoms): 223 s on 16 vCPUs (AMD EPYC).", "r²SCAN single point at another spin, in VASP, in the small cell (96 atoms): 179 s on 16 vCPUs (AMD EPYC)."]}